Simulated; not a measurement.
{"series": "Selective deposition: MoCl₅ [molybdenum pentachloride] on a layer of each inhibitor on bare WC(0001), ending in W", "what_changes": "the inhibitor", "about": "These values are gathered from the members' own records, and the series may have further members that aren't given here. A pair of members is compared in the methods that have both. The methods disagree on it if two put it in opposite orders, each by more than any stated margin, and it's otherwise too close to tell if one is within that margin. Signs are counted likewise. A percentage is null where the mean size is within the margin. Agreement between methods doesn't show that they're right.", "quantities": [{"quantity": "the whole precursor's adsorption energy on the full layer, in eV", "methods_and_checks": ["Plane-wave PAW DFT on slabs in the DFT code. Learned potentials proposed the structures, r²SCAN+rVV10 converged them, and any other method is a single point on those. Energies have no zero-point terms. Each member has the fastest of its searched reactions, by transition-state theory at 250 °C and 10 Pa, so the sort can change along the series. A product can fall back until its by-product leaves, or until a further step uses it up, which is assumed to take a second. An H atom that splits off an arriving molecule on a metal is assumed not to return. The layer is one packing in a small periodic cell, on an ideal slab, and a missing molecule repeats in every cell. A real layer has a range of gaps, and boundaries and dirt, and can spread aside to make room. A co-reactant can also change it, as by hydrolysing a silane's remaining ligands. So these numbers don't say whether a real film grows. No barrier in a layer has been checked against a measurement. Forty cases on layers were searched again, from another seed and with twice the effort. In r²SCAN+rVV10, 76 bound states moved by 0.06 eV on average (5% of the binding), and three were lower by 0.2 to 0.9 eV. 126 reactions' tops moved by 0.15 eV (13% of their mean distance from the gas's level): 12 were lower by 0.2 to 1.3 eV, and 14 higher by 0.2 to 1.0. So the fastest rate at 250 °C moved over a hundredfold on 17 of 75 faces. Both searches share their potentials and their rules for sites, and can miss the same path. These are calculated steps on ideal slabs, and no forecast of whether or where a film grows, even where the methods agree. A rule that we built on such steps called 22 of 50 published cases of selective deposition rightly (44%), where always saying “no selectivity” gets 25."], "members": [{"member": "SiMe₃(NMe₂) [(dimethylamino)trimethylsilane]", "r²SCAN+rVV10": -4.17, "rev-vdW-DF2": -3.6, "optB88-vdW": -3.58}, {"member": "aniline", "note": "It's held by a transfer of charge, with no bond, and so this depends on its coverage.", "r²SCAN+rVV10": -2.51, "rev-vdW-DF2": -2.03, "optB88-vdW": -2.32}], "agreement": {"margin": 0.1, "all methods": {"on_each_member's_sign": {"agree": 2, "disagree": 0}, "on_each_pair's_order": {"agree": 1, "disagree": 0}}, "rev-vdW-DF2 against r²SCAN+rVV10": {"on_each_member's_sign": {"agree": 2, "disagree": 0}, "on_each_pair's_order": {"agree": 1, "disagree": 0}, "mean_difference": 0.525, "mean_absolute_difference_as_percent_of_the_mean_size": 15.7, "mean_absolute_difference_in_changes_between_members_as_percent_of_their_mean_size": 5.4}, "optB88-vdW against r²SCAN+rVV10": {"on_each_member's_sign": {"agree": 2, "disagree": 0}, "on_each_pair's_order": {"agree": 1, "disagree": 0}, "mean_difference": 0.39, "mean_absolute_difference_as_percent_of_the_mean_size": 11.7, "mean_absolute_difference_in_changes_between_members_as_percent_of_their_mean_size": 24.1}}}]}